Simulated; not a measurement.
{"material": "I4₁/a SrMoO₄(001) on F-43m CuBr(100)", "family": "junctions of semiconductors and insulators", "design": {"substrate": "CuBr", "film": "SrMoO4", "fit": 1}, "method": "One abrupt interface between two stoichiometric slabs in vacuum, at 0 K, with the film strained to the substrate. Indices are on the axes of each space group's standard setting. Each crystal was relaxed beforehand in r²SCAN+rVV10 in VASP. The learned potential PET-MAD ranked its faces and endings, and with D3 chose the arrangement, and but for magnetic metals and some other magnets set the film's thinning and inner displacements and each slab's far face, which DFT holds as they are. r²SCAN+rVV10 in our DFT code (PAW, 480 eV, dipole correction) relaxed up to 6 Å on each side of the interface, and the same atoms of each slab alone, for up to three pairs of endings. The values are those of the pair with the highest work of separation less the cost of its two cuts, which is the potential's less what the bare slabs gain in DFT. Band edges are those of the unstrained bulk crystals in HSE06, plus any spin–orbit shift from r²SCAN in VASP, lined up by the atoms' potentials in each slab's middle, and followed to the interface along any field there.", "check_against_measurements": {"summary": "The valence offsets were compared with published measurements on 103 pairs, whatever face was measured, and the conduction offsets on 40, many of them derived from measured gaps. They were 0.91 and 0.93 eV off (root mean square). Half of the valence offsets were within 0.38 eV, but 19 missed by over 1 eV, and the worst by 3.9 eV. Sorted afterwards, those with a face that is said to be made neutral by a partly filled plane, or with a warning of a field, did no better than predicting no change, and those with a gap of over 6 eV were about 1.2 eV off. The work and the dipole are unchecked. About a fifth of the library was added after this comparison: most of its magnets, ordered alloys and semimetals, every crystal of over 24 atoms, and those with Pr, Nd or a noble gas.", "properties": {"valence offset": {"bar": "missed, with a mean error in a change of 0.92 eV, against a bar of 0.35 and 1.76 for predicting no change", "least_change_taken_as_resolved": "0.95 eV"}, "conduction offset": {"bar": "missed, with a mean error in a change of 0.70 eV, against a bar of 0.35 and 1.42 for predicting no change", "least_change_taken_as_resolved": "0.95 eV"}}}, "known_limit": "Our DFT code often warns that a k-mesh, which is shifted off Γ, lacks the crystal's symmetry. For 107 bulk crystals with that warning, the HSE06 gaps were within 0.1 eV of VASP's. Its effect on the slabs is untested.", "warnings": ["Nothing tests how far the two crystals would react in time, or whether this interface could be grown. Other faces, endings or oxygen contents can give very different values."], "caution": "Some of these results are doubtful; see the notes after them.", "substrate": {"formula": "CuBr", "space_group": "F-43m", "lattice_lengths_A": [5.624, 5.624, 5.624], "face": "(100)", "cells_in_the_ending": 2, "outer_planes_before_relaxing": "Cu, Br₂ at 1.4 Å, Cu₂ at 2.8 Å", "on_the_relaxed_bare_face": "each element's outermost atom lies at a depth of 0.0 Å for Br and 0.4 Å for Cu", "hse06_gap_eV": 2.19, "r2scan_rvv10_gap_without_spin_orbit_coupling_eV": 0.88, "spin_orbit_coupling_included": true, "bare_ionisation_energy_eV": 5.71, "bare_electron_affinity_eV": 3.53}, "film": {"formula": "SrMoO4", "space_group": "I4_1/a", "lattice_lengths_A": [5.392, 5.392, 11.893], "face": "(001)", "cells_in_the_ending": 1, "outer_planes_before_relaxing": "O₂, SrMo at 1.0 Å, O₂ at 2.0 Å, O₂ at 3.0 Å", "on_the_relaxed_bare_face": "each element's outermost atom lies at a depth of 0.0 Å for O, 1.0 Å for Mo and 1.0 Å for Sr", "note": "The lattice lengths are the unstrained crystal's, and the bare levels the strained film's.", "hse06_gap_eV": 5.18, "r2scan_rvv10_gap_without_spin_orbit_coupling_eV": 4.1, "spin_orbit_coupling_included": true, "bare_ionisation_energy_eV": 8.22, "bare_electron_affinity_eV": 3.04}, "fit": "1 cell of SrMoO₄(001) on 2 of CuBr(100), with [010] along [001], in 31.6 Å² and 74 atoms; the film is strained by +4.3% and +4.3% in the plane and −3.6% along its normal", "values": {"valence_offset_eV": -3.45, "conduction_offset_eV": -0.46, "work_of_separation_J_per_m2": 0.52, "shortest_distance_across_A": 2.06, "interface_dipole_eV": -0.94, "alignment": "staggered (type II), with the lower conduction edge in SrMoO₄ and the higher valence edge in CuBr"}, "standard_errors": {}, "definitions": {"valence_offset_eV": "The film's valence edge less the substrate's.", "conduction_offset_eV": "The film's conduction edge less the substrate's.", "work_of_separation_J_per_m2": "The energy to part the interface into two relaxed slabs, with the film still strained.", "shortest_distance_across_A": "The shortest distance between an atom of the substrate and one of the film.", "interface_dipole_eV": "How far joining raises the film's levels against the substrate's, from where a common vacuum level puts them."}, "search": ["the learned potential PET-MAD, with D3's dispersion, relaxed 32 placings of 2 pairs of endings, and has a work of separation of 0.59 J/m² for this one", "CuBr(100) is made neutral by a partly filled outer plane, and ends, before relaxing and in 2 cells of its face, in Cu, Br₂ at 1.4 Å, Cu₂ at 2.8 Å", "SrMoO₄ ends, before relaxing and in one cell of its face, in O₂, SrMo at 1.0 Å, O₂ at 2.0 Å, O₂ at 3.0 Å"], "other_endings": ["in the same DFT with CuBr ending in Br, Cu₂ at 1.4 Å, Br₂ at 2.8 Å, which ranks 0.29 J/m² behind: valence offset −3.00 eV, conduction offset +0.00 eV, dipole −1.16 eV and work of separation 0.38 J/m², with a bare ionisation energy of 6.38 eV for CuBr and O–Cu nearest across (its joined cell's furthest atom, of Cu, moved 1.57 Å; less sure, for a rearranged joined cell)"], "bonding": "shortest distance across 2.06 Å (O–Cu, the film's atom first); contacts within 1.17 times their covalent radii and 0.7 Å of both atoms' shortest: O–Cu 6.3 per nm² at 2.06–2.07 Å, Sr–Br 6.3 per nm² at 3.44–3.46 Å", "structure": {"cell_A": [[3.976, 3.976, 0.0], [-3.976, 3.976, 0.0], [0.0, 0.0, 56.0]], "symbols": "Cu Br Br Cu Cu Br Br Cu Cu Br Br Cu Cu Br Br Cu Cu Br Br Cu Cu Br Br Cu Cu Br Br Cu Cu Br Br Cu O O Sr Mo O O O O Sr Mo O O O O Sr Mo O O O O Sr Mo O O O O Sr Mo O O O O Sr Mo O O O O Sr Mo O O", "substrate_atoms": 32, "positions_from_the_learned_potential_A": [[-3.95, 3.95, 8.07], [1.78, 3.98, 7.59], [-1.72, 3.98, 7.58], [1.97, 1.98, 8.95], [1.96, 5.99, 8.96], [-0.01, 1.99, 10.5], [-0.01, 5.96, 10.5], [-3.98, 3.98, 11.89], [0.0, 3.98, 11.89], [1.99, 3.98, 13.3], [-1.99, 3.98, 13.3], [1.99, 1.99, 14.71], [-1.99, 1.99, 14.71], [0.0, 1.99, 16.11], [0.0, 5.96, 16.11], [-3.98, 3.98, 17.52], [0.0, 3.98, 17.52], [1.99, 3.98, 18.92], [-1.99, 3.98, 18.92], [-1.99, 5.96, 20.33], [-1.99, 1.99, 20.33], [-0.0, 1.99, 21.74], [-0.0, 5.96, 21.74], [3.97, 3.98, 23.17], [0.0, 3.98, 23.15], [1.98, 3.88, 24.53], [-1.98, 4.06, 24.52], [-1.98, 5.95, 26.17], [1.98, 5.96, 25.74], [-0.14, 1.81, 27.29], [0.13, 6.14, 27.3], [-0.03, 3.97, 28.35], [0.52, 5.74, 48.42], [-0.58, 2.21, 48.42], [1.96, 1.98, 47.43], [1.96, 5.96, 47.45], [2.27, 4.41, 46.55], [-2.32, 3.53, 46.55], [-0.37, 5.45, 45.59], [0.31, 2.5, 45.59], [3.95, 3.97, 44.65], [-0.03, 3.97, 44.64], [1.41, 4.33, 43.67], [-1.47, 3.62, 43.67], [0.5, 1.64, 42.74], [-0.56, 6.31, 42.74], [1.96, 5.96, 41.77], [1.96, 1.98, 41.77], [-1.66, 4.51, 40.8], [1.62, 3.44, 40.8], [-0.37, 1.45, 39.87], [0.32, 6.49, 39.87], [-0.03, 3.97, 38.9], [3.95, 3.97, 38.9], [-2.55, 4.32, 37.93], [2.49, 3.63, 37.93], [0.5, 5.61, 37.01], [-0.56, 2.33, 37.01], [1.96, 1.98, 36.04], [1.96, 5.96, 36.04], [2.31, 4.51, 35.07], [-2.36, 3.44, 35.07], [-0.39, 5.42, 34.11], [0.34, 2.52, 34.11], [3.95, 3.97, 33.2], [-0.02, 3.97, 33.15], [1.44, 4.32, 32.18], [-1.48, 3.63, 32.18], [0.45, 1.63, 31.23], [-0.49, 6.32, 31.24], [1.96, 5.96, 30.34], [1.97, 1.99, 30.36], [-1.68, 4.5, 29.39], [1.64, 3.45, 29.39]], "relaxed_positions_A": [[-3.95, 3.95, 8.07], [1.78, 3.98, 7.59], [-1.72, 3.98, 7.58], [1.97, 1.98, 8.95], [1.96, 5.99, 8.96], [-0.01, 1.99, 10.5], [-0.01, 5.96, 10.5], [-3.98, 3.98, 11.89], [0.0, 3.98, 11.89], [1.99, 3.98, 13.3], [-1.99, 3.98, 13.3], [1.99, 1.99, 14.71], [-1.99, 1.99, 14.71], [0.0, 1.99, 16.11], [0.0, 5.96, 16.11], [-3.98, 3.98, 17.52], [0.0, 3.98, 17.52], [1.99, 3.98, 18.92], [-1.99, 3.98, 18.92], [-1.99, 5.96, 20.33], [-1.99, 1.99, 20.33], [0.0, 1.99, 21.74], [0.0, 5.96, 21.74], [3.97, 3.98, 23.16], [-0.0, 3.98, 23.13], [1.97, 3.88, 24.55], [-1.98, 4.06, 24.55], [-1.99, 5.95, 26.17], [1.98, 5.96, 25.74], [-0.15, 1.78, 27.34], [0.13, 6.17, 27.34], [-0.02, 3.97, 28.26], [0.53, 5.74, 48.39], [-0.58, 2.21, 48.39], [1.97, 1.98, 47.4], [1.97, 5.96, 47.41], [2.28, 4.41, 46.52], [-2.32, 3.54, 46.52], [-0.36, 5.45, 45.56], [0.32, 2.5, 45.56], [3.96, 3.97, 44.62], [-0.02, 3.97, 44.61], [1.42, 4.33, 43.64], [-1.47, 3.62, 43.64], [0.51, 1.64, 42.71], [-0.56, 6.31, 42.71], [1.97, 5.96, 41.74], [1.96, 1.98, 41.74], [-1.66, 4.51, 40.77], [1.62, 3.44, 40.77], [-0.37, 1.45, 39.84], [0.33, 6.49, 39.84], [-0.02, 3.97, 38.87], [3.95, 3.97, 38.87], [-2.54, 4.32, 37.9], [2.5, 3.63, 37.9], [0.51, 5.61, 36.97], [-0.56, 2.33, 36.97], [1.97, 1.98, 36.0], [1.96, 5.96, 36.01], [2.32, 4.51, 35.04], [-2.36, 3.44, 35.04], [-0.39, 5.42, 34.1], [0.35, 2.53, 34.1], [3.96, 3.97, 33.14], [-0.02, 3.97, 33.13], [1.44, 4.33, 32.17], [-1.48, 3.62, 32.17], [0.45, 1.62, 31.24], [-0.49, 6.32, 31.25], [1.97, 5.96, 30.25], [1.97, 1.99, 30.35], [-1.66, 4.51, 29.39], [1.62, 3.44, 29.39]], "largest_force_eV_per_A": 0.058}, "notes_on_the_results": {"warnings": ["CuBr's bare levels, and so the dipole, are those of its partly filled plane, and may be far from a real surface's. So may the line-up, where the crystals hardly bond.", "In the slab of SrMoO₄, the elements' potentials have shifted from the bulk's by amounts that differ by 0.45 eV, and their mean places its edges.", "Alone, the slab of CuBr has rearranged, moving an atom of Cu by 1.7 Å. Its bare levels are that slab's, and the work is measured against it."]}, "run_times": ["structure search with the learned potential PET-MAD and D3 (74 atoms): 217 s on 16 vCPUs (AMD EPYC).", "r²SCAN+rVV10 potentials and edges of a bulk crystal in our DFT code, 2 runs (2 to 12 atoms): 6 to 10 s each on 16 vCPUs (AMD EPYC, Intel Xeon).", "HSE06 band edges of a bulk crystal in our DFT code, 2 runs (2 to 12 atoms): 6 to 11 s each on 16 vCPUs (AMD EPYC).", "r²SCAN+rVV10 relaxation of a slab in our DFT code, 5 runs (32 to 74 atoms): 39 to 518 s each on 16 vCPUs (Intel Xeon).", "r²SCAN+rVV10 single point of a slab in our DFT code, 5 runs (32 to 74 atoms): 32 to 137 s each on 16 vCPUs (Intel Xeon)."]}